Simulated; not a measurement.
{"series": "Ir clusters on Cu(100)", "what_changes": "the number of atoms", "about": "These values are gathered from the members' own records, and the series may have further members that aren't given here. A pair of members is compared in the methods that have both. The methods disagree on it if two put it in opposite orders, each by more than any stated margin, and it's otherwise too close to tell if one is within that margin. Signs are counted likewise. A percentage is null where the mean size is within the margin. Agreement between methods doesn't show that they're right.", "quantities": [{"quantity": "heaped less flat, for the whole cluster (positive if flat is lower), in eV", "methods_and_checks": ["Slab DFT in our DFT code, on the lowest flat and heaped clusters that a search with learned potentials and DFT found. Each semilocal method relaxed those, and any hybrid's or VASP's values are single points. A positive binding is a gain. One that breaks or much stretches a bond of the slab counts as reacted, and is used only where no other was found, or where most clusters react. A cluster is heaped if an atom sits on top of others, or stands over 1.2 Å above one and clearly further from the slab, so an upright one counts. Any other is called flat, and can be tilted, puckered or even three-dimensional. Either may be a saddle. This method missed our own marks against measurements. In r²SCAN+rVV10, dimers' binding on metals had a median error of 47% (0.09 eV; always guessing the measured median gives 34%), too strong in 6 of 14, with the right sign in 10 of 11 changes over 0.1 eV. Lone atoms' binding, nearly all on metals, had a median error of 26% (0.53 eV; always guessing the measured median gives 15%), too strong in 21 of 26, with the right sign in 48 of 62 changes over 0.1 eV. Whether the flat cluster of six is the lower gave the observed wetting in 50 of 59 pairs, and wrongly said 'wets' in 9 and 'does not wet' in 0, while guessing that metals alone are wetted gets 50. No nitride, silica or passivated face was among these. The search can miss a form's lowest cluster, and the slab, its mesh or a sheet's cell can be too small. A search of twice the effort from another seed, on 25 random pairs whose surface mostly stays intact, ended over 0.1 eV lower for 8 of 129 structures and as much higher for 1 (by at most 1.2 eV, or 11% of that one's binding against free atoms). It found 6 forms that the first hadn't, and missed 3. With a denser mesh (and a metal one layer thicker) or a wider sheet, the binding per atom of 12 clusters of four against free atoms moved by at most 0.09 eV (2%). Heaped less flat moved by at most 0.11 eV (10% of its mean size), but for one case whose new search missed the lowest heap, by 2.0 eV."], "members": [{"member": "2 atoms", "r²SCAN+rVV10": 2.45, "RPBE": 1.89, "PBEsol": 2.61}, {"member": "3 atoms", "note": "Its own record lists doubts.", "r²SCAN+rVV10": 1.91, "RPBE": 1.42, "PBEsol": 1.83}, {"member": "4 atoms", "note": "Its own record lists doubts.", "r²SCAN+rVV10": 1.73, "RPBE": 1.23, "PBEsol": 1.58}, {"member": "5 atoms", "note": "Its own record lists doubts.", "r²SCAN+rVV10": 0.76, "RPBE": 0.42, "PBEsol": 0.58}, {"member": "6 atoms", "note": "Its own record lists doubts.", "r²SCAN+rVV10": 1.7, "RPBE": 1.31, "PBEsol": 1.61}], "agreement": {"margin": 0.05, "all methods": {"on_each_member's_sign": {"agree": 5, "disagree": 0}, "on_each_pair's_order": {"agree": 9, "disagree": 0, "too_close_to_tell": 1}}, "RPBE against r²SCAN+rVV10": {"on_each_member's_sign": {"agree": 5, "disagree": 0}, "on_each_pair's_order": {"agree": 9, "disagree": 0, "too_close_to_tell": 1}, "mean_difference": -0.456, "mean_absolute_difference_as_percent_of_the_mean_size": 26.7, "mean_absolute_difference_in_changes_between_members_as_percent_of_their_mean_size": 15.3}, "PBEsol against r²SCAN+rVV10": {"on_each_member's_sign": {"agree": 5, "disagree": 0}, "on_each_pair's_order": {"agree": 9, "disagree": 0, "too_close_to_tell": 1}, "mean_difference": -0.068, "mean_absolute_difference_as_percent_of_the_mean_size": 7.7, "mean_absolute_difference_in_changes_between_members_as_percent_of_their_mean_size": 20.9}}}, {"quantity": "binding of the last atom, against a lone adatom, in eV", "methods_and_checks": ["Slab DFT in our DFT code, on the lowest flat and heaped clusters that a search with learned potentials and DFT found. Each semilocal method relaxed those, and any hybrid's or VASP's values are single points. A positive binding is a gain. One that breaks or much stretches a bond of the slab counts as reacted, and is used only where no other was found, or where most clusters react. A cluster is heaped if an atom sits on top of others, or stands over 1.2 Å above one and clearly further from the slab, so an upright one counts. Any other is called flat, and can be tilted, puckered or even three-dimensional. Either may be a saddle. This method missed our own marks against measurements. In r²SCAN+rVV10, dimers' binding on metals had a median error of 47% (0.09 eV; always guessing the measured median gives 34%), too strong in 6 of 14, with the right sign in 10 of 11 changes over 0.1 eV. Lone atoms' binding, nearly all on metals, had a median error of 26% (0.53 eV; always guessing the measured median gives 15%), too strong in 21 of 26, with the right sign in 48 of 62 changes over 0.1 eV. Whether the flat cluster of six is the lower gave the observed wetting in 50 of 59 pairs, and wrongly said 'wets' in 9 and 'does not wet' in 0, while guessing that metals alone are wetted gets 50. No nitride, silica or passivated face was among these. The search can miss a form's lowest cluster, and the slab, its mesh or a sheet's cell can be too small. A search of twice the effort from another seed, on 25 random pairs whose surface mostly stays intact, ended over 0.1 eV lower for 8 of 129 structures and as much higher for 1 (by at most 1.2 eV, or 11% of that one's binding against free atoms). It found 6 forms that the first hadn't, and missed 3. With a denser mesh (and a metal one layer thicker) or a wider sheet, the binding per atom of 12 clusters of four against free atoms moved by at most 0.09 eV (2%). Heaped less flat moved by at most 0.11 eV (10% of its mean size), but for one case whose new search missed the lowest heap, by 2.0 eV."], "members": [{"member": "2 atoms", "r²SCAN+rVV10": 1.1, "RPBE": 0.88, "PBEsol": 1.05}, {"member": "3 atoms", "note": "Its own record lists doubts.", "r²SCAN+rVV10": 1.57, "RPBE": 1.39, "PBEsol": 1.57}, {"member": "4 atoms", "note": "Its own record lists doubts.", "r²SCAN+rVV10": 1.49, "RPBE": 1.16, "PBEsol": 1.47}, {"member": "5 atoms", "note": "Its own record lists doubts.", "r²SCAN+rVV10": 1.15, "RPBE": 1.03, "PBEsol": 1.25}, {"member": "6 atoms", "note": "Its own record lists doubts.", "r²SCAN+rVV10": 2.39, "RPBE": 2.14, "PBEsol": 2.46}], "agreement": {"margin": 0.05, "all methods": {"on_each_member's_sign": {"agree": 5, "disagree": 0}, "on_each_pair's_order": {"agree": 9, "disagree": 0, "too_close_to_tell": 1}}, "RPBE against r²SCAN+rVV10": {"on_each_member's_sign": {"agree": 5, "disagree": 0}, "on_each_pair's_order": {"agree": 9, "disagree": 0, "too_close_to_tell": 1}, "mean_difference": -0.22, "mean_absolute_difference_as_percent_of_the_mean_size": 14.3, "mean_absolute_difference_in_changes_between_members_as_percent_of_their_mean_size": 16.3}, "PBEsol against r²SCAN+rVV10": {"on_each_member's_sign": {"agree": 5, "disagree": 0}, "on_each_pair's_order": {"agree": 9, "disagree": 0, "too_close_to_tell": 1}, "mean_difference": 0.02, "mean_absolute_difference_as_percent_of_the_mean_size": 3.1, "mean_absolute_difference_in_changes_between_members_as_percent_of_their_mean_size": 13.0}}}, {"quantity": "energy per atom over the bulk metal, in eV", "methods_and_checks": ["Slab DFT in our DFT code, on the lowest flat and heaped clusters that a search with learned potentials and DFT found. Each semilocal method relaxed those, and any hybrid's or VASP's values are single points. A positive binding is a gain. One that breaks or much stretches a bond of the slab counts as reacted, and is used only where no other was found, or where most clusters react. A cluster is heaped if an atom sits on top of others, or stands over 1.2 Å above one and clearly further from the slab, so an upright one counts. Any other is called flat, and can be tilted, puckered or even three-dimensional. Either may be a saddle. This method missed our own marks against measurements. In r²SCAN+rVV10, dimers' binding on metals had a median error of 47% (0.09 eV; always guessing the measured median gives 34%), too strong in 6 of 14, with the right sign in 10 of 11 changes over 0.1 eV. Lone atoms' binding, nearly all on metals, had a median error of 26% (0.53 eV; always guessing the measured median gives 15%), too strong in 21 of 26, with the right sign in 48 of 62 changes over 0.1 eV. Whether the flat cluster of six is the lower gave the observed wetting in 50 of 59 pairs, and wrongly said 'wets' in 9 and 'does not wet' in 0, while guessing that metals alone are wetted gets 50. No nitride, silica or passivated face was among these. The search can miss a form's lowest cluster, and the slab, its mesh or a sheet's cell can be too small. A search of twice the effort from another seed, on 25 random pairs whose surface mostly stays intact, ended over 0.1 eV lower for 8 of 129 structures and as much higher for 1 (by at most 1.2 eV, or 11% of that one's binding against free atoms). It found 6 forms that the first hadn't, and missed 3. With a denser mesh (and a metal one layer thicker) or a wider sheet, the binding per atom of 12 clusters of four against free atoms moved by at most 0.09 eV (2%). Heaped less flat moved by at most 0.11 eV (10% of its mean size), but for one case whose new search missed the lowest heap, by 2.0 eV."], "members": [{"member": "2 atoms", "r²SCAN+rVV10": 2.0, "RPBE": 1.79, "PBEsol": 2.11}, {"member": "3 atoms", "note": "Its own record lists doubts.", "r²SCAN+rVV10": 1.66, "RPBE": 1.47, "PBEsol": 1.76}, {"member": "4 atoms", "note": "Its own record lists doubts.", "r²SCAN+rVV10": 1.51, "RPBE": 1.37, "PBEsol": 1.61}, {"member": "5 atoms", "note": "Its own record lists doubts.", "r²SCAN+rVV10": 1.49, "RPBE": 1.34, "PBEsol": 1.57}, {"member": "6 atoms", "note": "Its own record lists doubts.", "r²SCAN+rVV10": 1.27, "RPBE": 1.13, "PBEsol": 1.33}], "agreement": {"margin": 0.04, "all methods": {"on_each_member's_sign": {"agree": 5, "disagree": 0}, "on_each_pair's_order": {"agree": 9, "disagree": 0, "too_close_to_tell": 1}}, "RPBE against r²SCAN+rVV10": {"on_each_member's_sign": {"agree": 5, "disagree": 0}, "on_each_pair's_order": {"agree": 9, "disagree": 0, "too_close_to_tell": 1}, "mean_difference": -0.166, "mean_absolute_difference_as_percent_of_the_mean_size": 10.5, "mean_absolute_difference_in_changes_between_members_as_percent_of_their_mean_size": 11.7}, "PBEsol against r²SCAN+rVV10": {"on_each_member's_sign": {"agree": 5, "disagree": 0}, "on_each_pair's_order": {"agree": 9, "disagree": 0, "too_close_to_tell": 1}, "mean_difference": 0.09, "mean_absolute_difference_as_percent_of_the_mean_size": 5.7, "mean_absolute_difference_in_changes_between_members_as_percent_of_their_mean_size": 7.4}}}]}